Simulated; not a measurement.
{"material": "Fd-3m Pd₁₃Te₃(100) on Cmce KO(010)", "family": "metals on semiconductors and insulators", "design": {"substrate": "KO", "film": "Pd13Te3", "fit": 1}, "method": "One abrupt interface between two stoichiometric slabs in vacuum, at 0 K, with the film strained to the substrate. Indices are on the axes of each space group's standard setting. Each crystal was relaxed beforehand in r²SCAN+rVV10 in VASP. The learned potential PET-MAD ranked its faces and endings, and with D3 chose the arrangement, and but for magnetic metals and some other magnets set the film's thinning and inner displacements and each slab's far face, which DFT holds as they are. r²SCAN+rVV10 in our DFT code (PAW, 480 eV, dipole correction) relaxed up to 6 Å on each side of the interface, and the same atoms of each slab alone, for up to three pairs of endings. The values are those of the pair with the highest work of separation less the cost of its two cuts, which is the potential's less what the bare slabs gain in DFT. Band edges are those of the unstrained bulk crystals in HSE06, plus any spin–orbit shift from r²SCAN in VASP, lined up by the atoms' potentials in each slab's middle, and followed to the interface along any field there.", "check_against_measurements": {"summary": "The barriers were compared with published measurements on 249 pairs, whatever face was measured and with a pair's two barriers related by its measured gap, and were 0.45 eV off for electrons and 0.53 for holes (root mean square), with the largest misses on wide gaps. Their differences between two substrates under one metal beat predicting none, though for electrons only narrowly without the gaps of over 5 eV, but those between two metals on one substrate didn't: they were 0.44 eV off against 0.38, though 70% of those measured at 0.2 eV or more had the right sign. The works were compared with those of 62 pairs, mostly from liquid drops on ceramics or glass and then raised by 28% (the median by which the solid metals' calculated surface energies exceed their liquids' measured surface tensions), and were 0.76 J/m² too high on average, most of all on nitrides, SiC and diamond, and their differences were worse than predicting none (1.04 against 0.54 J/m²). The dipole is unchecked. Where two metals' barriers were calculated to differ by 0.65 eV or more, the measured difference was typically a third of that, so a ranking of metals is the calculation's, and may not hold in real contacts. The 25 electron barriers that were calculated at 0.6 eV or less, with 1.5 eV or more for holes, were 0.5 eV too low on average. About a fifth of the library was added after this comparison: most of its magnets, ordered alloys and semimetals, every crystal of over 24 atoms, and those with Pr, Nd or a noble gas. Eleven electron barriers with those metals, seven of them Cr's, were then 0.77 eV off, or 0.43 without Cr on BN, which was 2.2 eV too low. Three more were stopped unfinished.", "properties": {"electron barrier": {"bar": "missed, with an error in a change of substrate of 0.63 eV, against a bar of 0.40 and 1.31 for predicting no change", "least_change_taken_as_resolved": "0.65 eV"}, "hole barrier": {"bar": "missed, with an error in a change of substrate of 0.80 eV, against a bar of 0.40 and 1.71 for predicting no change", "least_change_taken_as_resolved": "0.8 eV"}}, "failed": {"a barrier's change between two metals on one substrate": "an error of 0.44 eV, against a bar of 0.40 and 0.38 for predicting no change", "work of separation": "an error in a change of 1.04 J/m², against a bar of 0.45 and 0.54 for predicting no change"}}, "known_limit": "Against measurements of liquid metals on crystals with a gap, this method's works of separation did worse than predicting no change. They are those of ideal, clean faces, and can be many times the measured ones, above all on diamond, SiC and nitrides.", "warnings": ["Only those faces of Pd₁₃Te₃ that have small cells were tried, so it may have one of lower energy.", "Nothing tests how far the two crystals would react in time, or whether this interface could be grown. Other faces, endings or oxygen contents can give very different values."], "caution": "Some of these results are doubtful; see the notes after them.", "substrate": {"formula": "KO", "space_group": "Cmce", "lattice_lengths_A": [6.664, 6.911, 6.423], "face": "(010)", "cells_in_the_ending": 1, "outer_planes_before_relaxing": "K₂, O₂ at 0.5 Å, O₂ at 1.7 Å, K₂ at 2.2 Å", "on_the_relaxed_bare_face": "each element's outermost atom lies at a depth of 0.0 Å for K and 0.3 Å for O", "hse06_gap_eV": 4.24, "r2scan_rvv10_gap_without_spin_orbit_coupling_eV": 2.93, "spin_orbit_coupling_included": false, "bare_ionisation_energy_eV": 3.51, "bare_electron_affinity_eV": -0.72}, "film": {"formula": "Pd13Te3", "space_group": "Fd-3m", "lattice_lengths_A": [12.745, 12.745, 12.745], "face": "(100)", "cells_in_the_ending": 1, "outer_planes_before_relaxing": "Pd₃Te, Pd₆Te at 1.6 Å, Pd at 1.8 Å (the cut goes through a plane of Pd₆Te₂, and leaves it partly filled, with Pd₃Te)", "on_the_relaxed_bare_face": "each element's outermost atom lies at a depth of 0.0 Å for Te and 0.0 Å for Pd", "note": "The lattice lengths are the unstrained crystal's, and the bare levels the strained film's.", "bare_work_function_eV": 4.74}, "fit": "1 cell of Pd₁₃Te₃(100) on 2 of KO(010), with [01-1] along [101], in 85.6 Å² and 160 atoms; the film is strained by +4.6% and +0.8% in the plane and −4.7% along its normal", "values": {"electron_barrier_eV": 2.68, "hole_barrier_eV": 1.56, "work_of_separation_J_per_m2": 0.83, "shortest_distance_across_A": 2.13, "interface_dipole_eV": 2.78}, "standard_errors": {}, "definitions": {"electron_barrier_eV": "The substrate's conduction edge less the Fermi level.", "hole_barrier_eV": "The Fermi level less the substrate's valence edge.", "work_of_separation_J_per_m2": "The energy to part the interface into two relaxed slabs, with the film still strained.", "shortest_distance_across_A": "The shortest distance between an atom of the substrate and one of the film.", "interface_dipole_eV": "How far joining raises the film's levels against the substrate's, from where a common vacuum level puts them."}, "search": ["the learned potential PET-MAD, with D3's dispersion, relaxed 30 placings of 3 pairs of endings, and has a work of separation of 0.94 J/m² for this one", "KO ends, before relaxing and in one cell of its face, in K₂, O₂ at 0.5 Å, O₂ at 1.7 Å, K₂ at 2.2 Å", "Pd₁₃Te₃ ends, before relaxing and in one cell of its face, in Pd₃Te, Pd₆Te at 1.6 Å, Pd at 1.8 Å (the cut goes through a plane of Pd₆Te₂, and leaves it partly filled, with Pd₃Te)"], "other_endings": ["in the same DFT with Pd₁₃Te₃ ending in Pd₆Te, Pd at 0.3 Å, Pd₆Te₂ at 1.8 Å, which ranks 0.07 J/m² behind: electron barrier 2.60 eV, hole barrier 1.64 eV, dipole +2.83 eV and work of separation 0.80 J/m², with a bare work function of 4.70 eV for Pd₁₃Te₃ and Pd–O nearest across (its joined cell's furthest atom, of K, moved 0.97 Å)", "in the same DFT with Pd₁₃Te₃ ending in Pd₃Te, Pd₆Te at 1.7 Å, Pd at 1.9 Å (the cut goes through a plane of Pd₆Te₂, and leaves it partly filled, with Pd₃Te), which ranks 0.13 J/m² behind: electron barrier 3.07 eV, hole barrier 1.16 eV, dipole +2.43 eV and work of separation 0.72 J/m², with a bare work function of 4.78 eV for Pd₁₃Te₃ and Pd–O nearest across (its joined cell's furthest atom, of Te, moved 1.26 Å; less sure, for a rearranged joined cell and a rearranged bare slab)"], "bonding": "shortest distance across 2.13 Å (Pd–O, the film's atom first); contacts within 1.17 times their covalent radii and 0.7 Å of both atoms' shortest: Pd–O 3.5 per nm² at 2.13–2.17 Å, Pd–K 11.7 per nm² at 3.13–3.95 Å, Te–K 5.8 per nm² at 3.44–3.92 Å", "structure": {"cell_A": [[6.424, 6.664, 0.0], [-6.424, 6.664, 0.0], [0.0, 0.0, 46.08]], "symbols": "K K O O O O K K K K O O O O K K K K O O O O K K K K O O O O K K K K O O O O K K K K O O O O K K K K O O O O K K K K O O O O K K K K O O O O K K K K O O O O K K K K O O O O K K K K O O O O K K Pd Te Pd Pd Pd Pd Pd Pd Pd Pd Te Pd Pd Pd Pd Pd Te Te Pd Pd Pd Pd Pd Pd Pd Pd Te Pd Pd Pd Pd Pd Te Te Pd Pd Pd Pd Pd Pd Pd Pd Te Pd Pd Pd Pd Pd Te Te Pd Pd Pd Pd Pd Pd Pd Pd Te Pd Pd Pd Pd Te", "substrate_atoms": 96, "positions_from_the_learned_potential_A": [[-1.61, 8.34, 6.87], [4.81, 5.01, 6.87], [-6.12, 6.67, 7.23], [2.9, 3.34, 7.23], [-0.54, 6.67, 8.49], [-2.68, 10.0, 8.49], [1.61, 5.01, 8.83], [1.6, 1.67, 8.83], [4.82, 5.0, 10.24], [-1.61, 8.34, 10.24], [0.44, 3.33, 10.65], [-3.66, 6.66, 10.65], [-0.44, 10.0, 11.87], [-2.77, 6.66, 11.87], [1.61, 1.67, 12.36], [1.61, 5.0, 12.36], [-1.61, 8.33, 13.61], [-1.61, 11.66, 13.61], [-5.98, 6.66, 14.1], [2.77, 3.33, 14.1], [-0.44, 6.66, 15.33], [-2.77, 10.0, 15.33], [1.61, 5.0, 15.82], [1.61, 1.67, 15.82], [-1.61, 11.66, 17.07], [-1.61, 8.33, 17.07], [0.44, 3.33, 17.56], [-3.66, 6.66, 17.56], [-0.44, 10.0, 18.78], [-2.77, 6.66, 18.78], [1.61, 1.67, 19.27], [1.61, 5.0, 19.27], [-1.61, 8.33, 20.53], [-1.61, 11.66, 20.53], [-5.98, 6.66, 21.01], [2.77, 3.33, 21.01], [-0.46, 6.72, 22.2], [-2.79, 9.97, 22.25], [1.54, 4.89, 22.61], [-4.79, 8.25, 22.81], [4.72, 4.93, 24.17], [-1.68, 8.42, 24.11], [0.3, 2.87, 24.63], [-3.42, 6.56, 24.52], [0.56, 11.13, 25.34], [-2.32, 6.41, 25.52], [-5.49, 7.25, 26.21], [1.48, 4.51, 26.17], [-1.61, 1.67, 6.87], [-1.61, 5.01, 6.87], [0.31, 6.67, 7.23], [2.9, 10.0, 7.23], [5.89, 6.67, 8.49], [-2.68, 3.33, 8.49], [-4.82, 5.01, 8.83], [1.6, 8.33, 8.83], [-1.6, 5.0, 10.24], [4.81, 8.34, 10.24], [0.44, 10.0, 10.65], [2.77, 6.66, 10.65], [-0.44, 3.33, 11.87], [3.66, 6.66, 11.87], [1.61, 8.33, 12.36], [1.61, 11.66, 12.36], [4.82, 8.33, 13.61], [-1.61, 5.0, 13.61], [0.44, 6.66, 14.1], [2.77, 10.0, 14.1], [5.98, 6.66, 15.33], [-2.77, 3.33, 15.33], [1.61, 11.66, 15.82], [1.61, 8.33, 15.82], [-1.61, 5.0, 17.07], [4.82, 8.33, 17.07], [0.44, 10.0, 17.56], [2.77, 6.66, 17.56], [-0.44, 3.33, 18.78], [3.66, 6.66, 18.78], [1.61, 8.33, 19.27], [1.61, 11.66, 19.27], [4.82, 8.33, 20.53], [-1.61, 5.0, 20.53], [0.44, 6.66, 21.01], [2.77, 10.0, 21.01], [5.96, 6.65, 22.22], [-2.78, 3.33, 22.25], [1.56, 11.69, 22.77], [1.56, 8.34, 22.68], [-1.26, 4.96, 23.76], [4.6, 8.01, 23.97], [0.51, 9.92, 24.49], [2.43, 6.4, 24.33], [-0.89, 3.12, 25.51], [3.24, 6.51, 25.58], [1.06, 7.66, 26.16], [-3.43, 3.92, 25.3], [-5.49, 7.39, 39.19], [1.57, 6.82, 39.21], [4.43, 7.12, 39.14], [1.14, 3.71, 39.1], [3.05, 5.17, 37.9], [-0.2, 8.56, 37.78], [-0.39, 5.63, 37.82], [-0.41, 12.02, 37.8], [2.67, 8.84, 37.82], [-3.5, 8.78, 37.78], [-0.67, 2.31, 37.94], [-3.88, 5.71, 37.65], [-2.05, 3.89, 36.48], [-5.56, 7.47, 36.45], [1.17, 3.79, 36.3], [4.39, 7.13, 36.31], [1.15, 10.46, 36.45], [-2.02, 7.14, 36.45], [-1.94, 10.39, 36.22], [1.45, 6.91, 36.18], [-0.32, 8.7, 34.94], [-3.64, 5.5, 34.81], [-3.63, 8.63, 34.82], [2.78, 8.96, 34.82], [-0.23, 12.13, 34.82], [-0.58, 5.51, 34.81], [2.93, 5.33, 34.87], [-0.5, 2.22, 34.65], [4.28, 7.0, 33.45], [1.31, 3.93, 33.44], [1.19, 7.14, 33.32], [-2.02, 10.47, 33.31], [-5.24, 7.14, 33.31], [-2.02, 3.8, 33.31], [-1.9, 7.27, 33.18], [1.07, 10.34, 33.18], [-3.63, 5.42, 31.97], [-0.43, 2.07, 31.85], [-0.39, 12.34, 31.76], [-0.36, 5.39, 31.86], [-3.87, 8.77, 31.75], [2.94, 8.87, 31.84], [-0.37, 8.74, 31.79], [2.8, 5.41, 31.71], [-1.89, 10.3, 30.46], [1.25, 7.26, 30.41], [1.07, 10.46, 30.23], [-2.08, 7.09, 30.34], [1.07, 3.84, 30.21], [4.22, 7.2, 30.26], [-1.94, 3.91, 30.23], [-4.82, 6.64, 29.89], [-0.18, 1.8, 29.09], [2.82, 5.35, 28.88], [2.81, 8.8, 28.76], [-3.75, 8.92, 28.84], [-0.19, 5.67, 28.86], [-0.74, 12.3, 28.86], [-3.55, 4.85, 28.53], [-0.46, 8.53, 28.75], [-2.36, 6.9, 27.6], [0.76, 10.6, 27.41], [-1.36, 3.61, 27.55], [-1.94, 10.26, 27.51]], "relaxed_positions_A": [[-1.61, 8.34, 6.87], [4.81, 5.01, 6.87], [-6.12, 6.67, 7.23], [2.9, 3.34, 7.23], [-0.54, 6.67, 8.49], [-2.68, 10.0, 8.49], [1.61, 5.01, 8.83], [1.6, 1.67, 8.83], [4.82, 5.0, 10.24], [-1.61, 8.34, 10.24], [0.44, 3.33, 10.65], [-3.66, 6.66, 10.65], [-0.44, 10.0, 11.87], [-2.77, 6.66, 11.87], [1.61, 1.67, 12.36], [1.61, 5.0, 12.36], [-1.61, 8.33, 13.61], [-1.61, 11.66, 13.61], [-5.98, 6.66, 14.1], [2.77, 3.33, 14.1], [-0.44, 6.66, 15.33], [-2.77, 10.0, 15.33], [1.61, 5.0, 15.82], [1.61, 1.67, 15.82], [-1.61, 11.66, 17.07], [-1.61, 8.33, 17.07], [0.44, 3.33, 17.56], [-3.66, 6.66, 17.56], [-0.44, 10.0, 18.78], [-2.77, 6.66, 18.78], [1.61, 1.67, 19.27], [1.61, 5.0, 19.27], [-1.61, 8.33, 20.53], [-1.61, 11.66, 20.53], [-5.98, 6.66, 21.01], [2.77, 3.33, 21.01], [-0.45, 6.73, 22.21], [-2.79, 9.97, 22.24], [1.56, 4.9, 22.6], [-4.8, 8.26, 22.8], [4.74, 4.91, 24.15], [-1.64, 8.39, 24.06], [0.27, 2.86, 24.61], [-3.44, 6.6, 24.48], [0.55, 11.11, 25.38], [-2.34, 6.41, 25.46], [-5.49, 7.22, 26.19], [1.51, 4.5, 26.12], [-1.61, 1.67, 6.87], [-1.61, 5.01, 6.87], [0.31, 6.67, 7.23], [2.9, 10.0, 7.23], [5.89, 6.67, 8.49], [-2.68, 3.33, 8.49], [-4.82, 5.01, 8.83], [1.6, 8.33, 8.83], [-1.6, 5.0, 10.24], [4.81, 8.34, 10.24], [0.44, 10.0, 10.65], [2.77, 6.66, 10.65], [-0.44, 3.33, 11.87], [3.66, 6.66, 11.87], [1.61, 8.33, 12.36], [1.61, 11.66, 12.36], [4.82, 8.33, 13.61], [-1.61, 5.0, 13.61], [0.44, 6.66, 14.1], [2.77, 10.0, 14.1], [5.98, 6.66, 15.33], [-2.77, 3.33, 15.33], [1.61, 11.66, 15.82], [1.61, 8.33, 15.82], [-1.61, 5.0, 17.07], [4.82, 8.33, 17.07], [0.44, 10.0, 17.56], [2.77, 6.66, 17.56], [-0.44, 3.33, 18.78], [3.66, 6.66, 18.78], [1.61, 8.33, 19.27], [1.61, 11.66, 19.27], [4.82, 8.33, 20.53], [-1.61, 5.0, 20.53], [0.44, 6.66, 21.01], [2.77, 10.0, 21.01], [5.97, 6.65, 22.22], [-2.79, 3.34, 22.25], [1.55, 11.68, 22.77], [1.57, 8.33, 22.69], [-1.25, 4.93, 23.75], [4.6, 8.02, 23.99], [0.55, 9.91, 24.53], [2.47, 6.38, 24.34], [-0.88, 3.15, 25.53], [3.27, 6.46, 25.59], [1.12, 7.69, 26.17], [-3.43, 3.97, 25.32], [-5.51, 7.38, 39.2], [1.55, 6.81, 39.22], [4.42, 7.11, 39.15], [1.12, 3.7, 39.1], [3.04, 5.16, 37.91], [-0.21, 8.55, 37.79], [-0.41, 5.62, 37.83], [-0.42, 12.01, 37.8], [2.66, 8.83, 37.83], [-3.51, 8.78, 37.79], [-0.68, 2.31, 37.95], [-3.9, 5.7, 37.66], [-2.06, 3.88, 36.49], [-5.58, 7.46, 36.46], [1.16, 3.79, 36.31], [4.38, 7.12, 36.32], [1.14, 10.45, 36.46], [-2.04, 7.13, 36.46], [-1.96, 10.38, 36.23], [1.43, 6.9, 36.19], [-0.34, 8.69, 34.95], [-3.66, 5.49, 34.82], [-3.64, 8.62, 34.83], [2.76, 8.96, 34.83], [-0.24, 12.12, 34.83], [-0.59, 5.5, 34.82], [2.92, 5.32, 34.88], [-0.52, 2.21, 34.66], [4.26, 7.0, 33.46], [1.3, 3.93, 33.45], [1.17, 7.13, 33.32], [-2.04, 10.46, 33.32], [-5.25, 7.13, 33.32], [-2.04, 3.79, 33.32], [-1.92, 7.26, 33.19], [1.05, 10.33, 33.19], [-3.61, 5.39, 31.99], [-0.45, 2.06, 31.83], [-0.45, 12.32, 31.79], [-0.38, 5.38, 31.85], [-3.86, 8.78, 31.77], [2.94, 8.86, 31.85], [-0.37, 8.7, 31.8], [2.82, 5.4, 31.7], [-1.88, 10.27, 30.47], [1.26, 7.22, 30.44], [1.06, 10.53, 30.27], [-2.12, 7.05, 30.3], [1.09, 3.83, 30.21], [4.15, 7.22, 30.18], [-1.97, 3.88, 30.24], [-4.94, 6.73, 30.07], [-0.24, 1.83, 29.07], [2.83, 5.28, 28.85], [2.71, 8.88, 28.78], [-3.76, 8.88, 28.85], [-0.17, 5.67, 28.87], [-0.74, 12.29, 28.9], [-3.53, 5.06, 28.64], [-0.38, 8.55, 28.79], [-2.26, 6.99, 27.52], [0.82, 10.64, 27.48], [-1.4, 3.68, 27.55], [-1.91, 10.22, 27.52]], "largest_force_eV_per_A": 0.03}, "notes_on_the_results": {"warnings": ["The joined cell has rearranged, moving an atom of K in KO by 1.9 Å, and another search could end elsewhere."]}, "run_times": ["structure search with the learned potential PET-MAD and D3 (160 atoms): 599 s on 16 vCPUs (AMD EPYC).", "r²SCAN+rVV10 potentials and edges of a bulk crystal in our DFT code (8 atoms): 4 s on 16 vCPUs (AMD EPYC).", "HSE06 band edges of a bulk crystal in our DFT code (8 atoms): 7 s on 16 vCPUs (AMD EPYC).", "r²SCAN+rVV10 relaxation of a slab in our DFT code, 7 runs (64 to 160 atoms): 48 to 688 s each on 16 vCPUs (AMD EPYC, Intel Xeon).", "r²SCAN+rVV10 single point of a slab in our DFT code, 7 runs (64 to 160 atoms): 100 to 1,840 s each on 16 vCPUs (Intel Xeon)."]}